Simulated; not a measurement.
{"film": "amorphous In–Ga oxide (In:Ga = 1:1)", "defect": "an oxygen vacancy", "series": "Oxygen vacancies in amorphous In–Ga oxide (In:Ga = 1:1), from site to site", "method": "Plane-wave PAW DFT in our DFT code, at the one k-point (¼, ¼, ¼) and at the film's own fixed lattice. r²SCAN found the structures, with the middle of a smooth cutoff at 330 eV in the searches and then at 540 eV. HSE06, DD-PBE0 and HISS are single points at those structures, at 510 eV. DD-PBE0 has 1/ε∞ = 0.275 of exact exchange, by the film's calculated ε∞, and HISS is a double range-separated hybrid. An even number of electrons was relaxed without spin, and then tested for a lower magnetic state in r²SCAN, but in the hybrids only at saddles with a narrow gap. \"HSE06, relaxed\" is no single point, but has each structure converged again in HSE06. At each charge DFT relaxed starting structures about the site, and for a full shell that stayed there a learned potential proposed more. The lowest form at the site was taken, which needn't be the lowest in the cell. Where hops were searched, it then settled, step by step, into any lower minimum that it reaches with its electrons kept, either over less than 0.2 eV or, if that minimum is no hop away, by a way no higher than its lowest hop. Values are for the settled form unless they say otherwise. A vacancy lies at that O site of the perfect film which is left over when all O are matched to those by the least movement, so it can move while trapped electrons stay on some of the same metals. An ionised one often settles at another site, and its main level then includes that move. Annealing, which wasn't done, would let an ionised one find lower sites and the glass close up further about it, and so raise its levels. A hop moves an O or H by over 1.5 Å to another site, or changes what an H is bonded to. It keeps any trapped electrons at every minimum and saddle on its way, and in r²SCAN has a barrier back of at least 0.15 eV. Its barrier is r²SCAN's highest saddle over the start, with no zero-point energy or correction for images. Where it has several, those within 0.1 eV of that one were tested too, and some lower ones, as where its prefactor is large. Its rate adds the waiting time over any of them that lengthens the wait by a quarter or more in some method. An untested one may still be the slowest. A rate is along that one way, and counts no time in any minimum but the start. A hop's end may fall further. A single hop may be undone, so these aren't the activation energies of diffusion. Climbing-image nudged elastic bands (NEBs) ran towards the likeliest neighbouring minima. A saddle was sought at each hump, and any that converged was relaxed down both sides, until saddles, or NEBs with no hump, joined the two ends, or a few rounds had run. The lowest hops found are given, with each sort of end in turn. Rates are from harmonic transition-state theory with quantum modes and no thermal expansion, times Skodje and Truhlar's tunnelling factor for a parabolic barrier. A prefactor is one saddle's rate divided by exp(−barrier/kT), so it includes the zero-point energy, which the barrier leaves out. Every method's rate has r²SCAN's prefactor, in which any other mode within 15 cm⁻¹ of zero counts as 15. The modes are the whole cell's, at the lower cutoff. Structures and charges are r²SCAN's. In, Ga and Zn count as bonded to O within 2.65, 2.35 and 2.5 Å, and to H within 2.45, 2.2 and 2.25. A bond to O is broken or made if it passes that by 0.15 Å on both sides. Coordinates are in Å from the O, the vacant site, the H or the middle of two H.", "film's_making": "The film is modelled by 8 cubic, periodic and stoichiometric cells of 180 atoms, with no surface and no hydrogen of their own. A learned potential cooled each from a melt, at 10 K/ps from 1,900 to 700 K, at no pressure. r²SCAN relaxed the cells to zero pressure, though a cube keeps a shear stress of about 1 GPa, and aged them: it put a vacancy (neutral, and +2) or a proton at each O, or a hydride beside each metal atom, relaxed, undid that and relaxed again, and kept any form that was over 0.04 eV lower with no O–O or metal–metal bond. A wider search can still find lower ones. A sputtered or ALD film isn't made so, and its structure may differ.", "known_errors": "At 34 sites r²SCAN's search was repeated with twice the effort and another seed. Of their 50 lowest barriers, 37 stayed within 0.05 eV. The rest moved by a median of 24%, and three several-fold, mostly as the defect began in another form. At the full cutoff and with opposite finite differences, 12 hops' r²SCAN prefactors moved by 0.08 of a decade (root mean square; 20%), but the harmonic approximation itself wasn't tested. Converged again in cells eight times as large, in r²SCAN at the lower cutoff, 61 barriers moved by 0.10 eV (root mean square; 12% of their mean), and most where the defect rearranges the film widely. Nine more had saddles whose filled level lay over r²SCAN's conduction edge or within 0.3 eV of it, and at least four of those ionised. Even with their electrons kept at the defect, the nine fell by 25% on average (17% in HSE06 at those structures), and two by over 75%. At the same structures, 31 r²SCAN barriers differed in VASP by 0.05 eV (root mean square; 6%). Against the RPA at the same structures, 36 barriers of defects with H were on average 12% lower in r²SCAN, and 7 to 8% in HSE06 and DD-PBE0, while HISS's scattered by 12%. For 24 of bare vacancies, the root mean square difference was 5% in HSE06 and DD-PBE0, 10% in r²SCAN and 14% in HISS. ", "lab_check": "We found no measured barrier or rate that is known to be this defect's, so these values are unchecked. Models of films' anneals and transistors' drift that were built on like calculations have missed their tests against measurements.", "cell": {"atoms": "In36 Ga36 O108", "side_Å": 13.23, "film's_density_g/cm³": 6.02}, "site": "cell 6, site 122 (In3Ga), an O that was chosen at random, apart from its cell's others", "charges": [{"charge": "+2", "start": {"vacant_O_site_in_the_perfect_film,_which_isn't_the_chosen_one": {"its_metals_(and_how_many_O_each_has)": "Ga at 1.88 Å (4 O), In at 2.23 Å (6 O), In at 2.26 Å (5 O), In at 2.35 Å (6 O)", "Bader_charge_e": -1.32, "electron's_potential_energy_over_the_mean_at_O_eV": 0.09}}, "search": "12 relaxations at neighbouring places, 40 NEBs and 38 saddles, after pooling with another search in this cell", "hops": [{"hop": "the vacancy moves", "saddles_on_the_way": 3, "film's_change": {"furthest_move": "O by 1.67 Å", "move_over_0.5_Å": "5 O, 2 Ga and 1 In", "bonds_broken": "3 In–O and 3 Ga–O", "bonds_made": "2 In–O and 5 Ga–O"}, "saddle": {"its_unstable_mode_moves_most": "Ga", "moving_O's_metals": "Ga at 1.84 Å (4 O), Ga at 1.99 Å (5 O), In at 2.12 Å (5 O)", "atoms_within_3.5_Å_of_the_moving_O_xyz": "O 0.00 0.00 0.00; Ga -0.51 0.37 -1.73; Ga -0.72 1.47 1.13; In 1.54 -0.56 1.35; O 0.14 0.36 2.61; O -1.26 2.31 -0.54; Ga -0.12 -2.82 -0.46; O 0.78 -0.58 -2.75; O 1.17 -2.58 0.83; O -2.35 0.23 -1.91; O 0.61 2.80 1.16; O 0.17 1.88 -2.73; O -1.91 -2.73 -0.20; O -2.35 1.37 2.08"}, "end": {"metals_about_the_emptied_site": "InGa2"}, "end_over_the_start_eV": {"r²SCAN": 0.09, "HSE06": 0.26, "DD-PBE0": 0.29, "HISS": 0.47, "HSE06, relaxed": 0.25}, "barrier_eV": {"r²SCAN": 0.72, "HSE06": 0.88, "DD-PBE0": 0.92, "HISS": 1.13, "HSE06, relaxed": 0.91}, "barrier's_range_across_methods": {"eV": 0.4, "percent_of_their_mean": 44}, "notes": ["It has no rates, as the start or the saddle has another imaginary mode, or the saddle none."]}, {"hop": "the vacancy moves", "saddles_on_the_way": 5, "at_the_highest": "a rearrangement on the way", "film's_change": {"furthest_move": "O by 2.03 Å", "move_over_0.5_Å": "4 O, 2 In and 4 Ga", "bonds_broken": "4 In–O and 3 Ga–O", "bonds_made": "6 In–O and 5 Ga–O"}, "saddle": {"its_unstable_mode_moves_most": "O", "moving_O's_metals": "Ga at 2.04 Å (5 O), In at 2.05 Å (6 O), In at 2.13 Å (6 O)", "atoms_within_3.5_Å_of_the_moving_O_xyz": "O 0.00 0.00 0.00; Ga 1.28 0.22 1.57; In 1.15 -0.72 -1.53; In -1.81 -0.29 1.08; O -0.36 0.68 2.39; Ga -0.96 1.82 -1.50; O 2.08 -1.36 0.83; O -2.49 1.16 -0.66; O 2.26 1.56 0.72; O 0.24 1.00 -2.73; In 0.54 -2.89 1.04; O -0.07 3.17 -0.66; O -0.37 -1.43 -2.91; O -2.84 -1.66 -0.19; O -1.43 -2.47 1.80; O 1.15 -2.92 -1.38; Ga 1.46 3.15 0.40", "imaginary_wavenumber_cm⁻¹": 73}, "end": {"metals_about_the_emptied_site": "In3"}, "end_over_the_start_eV": {"r²SCAN": 0.87, "HSE06": 1.07, "DD-PBE0": 1.12, "HISS": 1.42, "HSE06, relaxed": 1.09}, "barrier_eV": {"r²SCAN": 1.08, "HSE06": 1.26, "DD-PBE0": 1.31, "HISS": 1.61, "HSE06, relaxed": 1.28}, "barrier's_range_across_methods": {"eV": 0.53, "percent_of_their_mean": 41}, "zero-point_change_eV": -0.1, "rates": {"100 °C": {"prefactor_THz": 9.4, "log10_of_the_rate_per_second": {"r²SCAN": -1.6, "HSE06": -4.1, "DD-PBE0": -4.8, "HISS": -8.7, "HSE06, relaxed": -4.4}, "range_in_decades": 7.2}, "250 °C": {"prefactor_THz": 5.7, "log10_of_the_rate_per_second": {"r²SCAN": 2.4, "HSE06": 0.6, "DD-PBE0": 0.1, "HISS": -2.7, "HSE06, relaxed": 0.4}, "range_in_decades": 5.1}, "400 °C": {"prefactor_THz": 4.6, "log10_of_the_rate_per_second": {"r²SCAN": 4.6, "HSE06": 3.2, "DD-PBE0": 2.8, "HISS": 0.6, "HSE06, relaxed": 3.1}, "range_in_decades": 4.0}}}, {"hop": "the vacancy moves", "saddles_on_the_way": 2, "film's_change": {"furthest_move": "O by 2.35 Å", "move_over_0.5_Å": "5 O and 3 Ga", "bonds_broken": "3 In–O and 3 Ga–O", "bonds_made": "3 In–O and 4 Ga–O"}, "saddle": {"its_unstable_mode_moves_most": "O", "moving_O's_metals": "Ga at 1.79 Å (4 O), In at 1.99 Å (5 O)", "atoms_within_3.5_Å_of_the_moving_O_xyz": "O 0.00 0.00 0.00; Ga -1.52 0.94 -0.08; In 0.76 -1.83 -0.23; O -0.61 2.49 0.47; Ga 0.91 2.12 1.48; O 1.83 0.64 2.06; O -0.85 -2.40 -1.66; O -2.94 0.17 0.86; O 1.00 -2.18 1.91; O -1.95 1.57 -1.78; O 2.81 -1.25 -0.39; Ga 0.97 -0.69 3.00", "imaginary_wavenumber_cm⁻¹": 90}, "end": {"metals_about_the_emptied_site": "InGa2"}, "end_over_the_start_eV": {"r²SCAN": 0.5, "HSE06": 0.55, "DD-PBE0": 0.58, "HISS": 0.7, "HSE06, relaxed": 0.55}, "barrier_eV": {"r²SCAN": 1.22, "HSE06": 1.24, "DD-PBE0": 1.25, "HISS": 1.31, "HSE06, relaxed": 1.25}, "barrier's_range_across_methods": {"eV": 0.09, "percent_of_their_mean": 7}, "zero-point_change_eV": -0.01, "rates": {"100 °C": {"prefactor_THz": 2.9, "log10_of_the_rate_per_second": {"r²SCAN": -4.0, "HSE06": -4.3, "DD-PBE0": -4.4, "HISS": -5.2, "HSE06, relaxed": -4.4}, "range_in_decades": 1.3}, "250 °C": {"prefactor_THz": 2.9, "log10_of_the_rate_per_second": {"r²SCAN": 0.7, "HSE06": 0.5, "DD-PBE0": 0.4, "HISS": -0.2, "HSE06, relaxed": 0.4}, "range_in_decades": 0.9}, "400 °C": {"prefactor_THz": 2.9, "log10_of_the_rate_per_second": {"r²SCAN": 3.3, "HSE06": 3.2, "DD-PBE0": 3.1, "HISS": 2.6, "HSE06, relaxed": 3.1}, "range_in_decades": 0.7}}}]}, {"charge": "0", "start": {"vacant_O_site_in_the_perfect_film": {"its_metals_(and_how_many_O_each_has)": "Ga at 2.08 Å (5 O), In at 2.08 Å (5 O), In at 2.11 Å (6 O), In at 2.26 Å (6 O)", "Bader_charge_e": -1.29, "electron's_potential_energy_over_the_mean_at_O_eV": 0.07}, "trapped_electrons": {"of_the_highest_filled_level": "In with 5 O has 24% (and gains 0.69 e), In with 5 O has 9% (and gains 0.27 e), In with 5 O has 4% (and gains 0.15 e)", "closest_of_those_metals": "In–In at 3.25 Å, against 3.33 in the perfect film"}}, "search": "14 relaxations at neighbouring places, 11 NEBs and 14 saddles", "ionising": "It can give electrons to the conduction band. In r²SCAN the lowest such way found has its top 0.14 eV over the start. That is only an upper bound, and has no rate, since the band lies well over its true edge at this k-point.", "hops": "None with a converged saddle and its electrons trapped all the way was found within about 3.5 eV, which doesn't show that there is none."}], "note_on_the_runs": "A run of rough relaxations has up to four, with the time of all and the steps of the longest.", "run_times": ["rough r²SCAN relaxations of a search, in our DFT code, 7 runs (179 atoms): 170 to 558 s each on 8 vCPUs (AMD EPYC).", "rough r²SCAN bands, with their saddles and descents, in our DFT code, 51 runs (179 atoms): 106 to 2,182 s each on 8 vCPUs (AMD EPYC, Intel Xeon).", "a rough r²SCAN saddle and its descents, in our DFT code, 4 runs (179 atoms): 404 to 714 s each on 4 vCPUs (AMD EPYC, AMD EPYC 9755).", "r²SCAN saddle search and single point, in our DFT code, 4 runs (179 atoms): 224 to 495 s each on 8 vCPUs (AMD EPYC, AMD EPYC 9755).", "single points in HSE06, DD-PBE0, HISS, with the search for lower states, in our DFT code, 2 runs (179 atoms): 39 s each on one H100.", "HSE06 saddle search and single point, in our DFT code (179 atoms): 42 s on one H100.", "r²SCAN relaxation and single point, in our DFT code, 3 runs (179 atoms): 175 to 415 s each on 8 vCPUs (AMD EPYC, AMD EPYC 9755).", "HSE06 relaxation and single point, in our DFT code (179 atoms): 22 s on one H100.", "the whole cell's rough r²SCAN force constants, by finite differences, in our DFT code, 3 runs (179 atoms): 172 to 177 s each on one H200.", "the whole cell's rough r²SCAN force constants, by finite differences, in our DFT code (179 atoms): 199 s on one H100.", "single points in HSE06, DD-PBE0, HISS, with the search for lower states, in our DFT code, 4 runs (179 atoms): 39 to 52 s each on one H200.", "HSE06 saddle search and single point, in our DFT code, 2 runs (179 atoms): 30 to 34 s each on one H200.", "HSE06 relaxation and single point, in our DFT code, 2 runs (179 atoms): 20 s each on one H200."]}